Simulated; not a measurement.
{"material": "Fm-3m CsF(100) on F-43m ZnS(110)", "family": "junctions of semiconductors and insulators", "design": {"substrate": "ZnS", "film": "CsF", "fit": 1}, "method": "One abrupt interface between two stoichiometric slabs in vacuum, at 0 K, with the film strained to the substrate. Indices are on the axes of each space group's standard setting. Each crystal was relaxed beforehand in r²SCAN+rVV10 in VASP. The learned potential PET-MAD ranked its faces and endings, and with D3 chose the arrangement, and but for magnetic metals and some other magnets set the film's thinning and inner displacements and each slab's far face, which DFT holds as they are. r²SCAN+rVV10 in our DFT code (PAW, 480 eV, dipole correction) relaxed up to 6 Å on each side of the interface, and the same atoms of each slab alone, for up to three pairs of endings. The values are those of the pair with the highest work of separation less the cost of its two cuts, which is the potential's less what the bare slabs gain in DFT. Band edges are those of the unstrained bulk crystals in HSE06, plus any spin–orbit shift from r²SCAN in VASP, lined up by the atoms' potentials in each slab's middle, and followed to the interface along any field there.", "check_against_measurements": {"summary": "The valence offsets were compared with published measurements on 103 pairs, whatever face was measured, and the conduction offsets on 40, many of them derived from measured gaps. They were 0.91 and 0.93 eV off (root mean square). Half of the valence offsets were within 0.38 eV, but 19 missed by over 1 eV, and the worst by 3.9 eV. Sorted afterwards, those with a face that is said to be made neutral by a partly filled plane, or with a warning of a field, did no better than predicting no change, and those with a gap of over 6 eV were about 1.2 eV off. The work and the dipole are unchecked. About a fifth of the library was added after this comparison: most of its magnets, ordered alloys and semimetals, every crystal of over 24 atoms, and those with Pr, Nd or a noble gas.", "properties": {"valence offset": {"bar": "missed, with a mean error in a change of 0.92 eV, against a bar of 0.35 and 1.76 for predicting no change", "least_change_taken_as_resolved": "0.95 eV"}, "conduction offset": {"bar": "missed, with a mean error in a change of 0.70 eV, against a bar of 0.35 and 1.42 for predicting no change", "least_change_taken_as_resolved": "0.95 eV"}}}, "known_limit": "Our DFT code often warns that a k-mesh, which is shifted off Γ, lacks the crystal's symmetry. For 107 bulk crystals with that warning, the HSE06 gaps were within 0.1 eV of VASP's. Its effect on the slabs is untested.", "warnings": ["Nothing tests how far the two crystals would react in time, or whether this interface could be grown. Other faces, endings or oxygen contents can give very different values."], "caution": "Some of these results are doubtful; see the notes after them.", "substrate": {"formula": "ZnS", "space_group": "F-43m", "lattice_lengths_A": [5.37, 5.37, 5.37], "face": "(110)", "cells_in_the_ending": 1, "outer_planes_before_relaxing": "ZnS, ZnS at 1.9 Å", "on_the_relaxed_bare_face": "each element's outermost atom lies at a depth of 0.0 Å for S and 0.6 Å for Zn", "hse06_gap_eV": 3.4, "r2scan_rvv10_gap_without_spin_orbit_coupling_eV": 2.7, "spin_orbit_coupling_included": true, "bare_ionisation_energy_eV": 6.79, "bare_electron_affinity_eV": 3.39}, "film": {"formula": "CsF", "space_group": "Fm-3m", "lattice_lengths_A": [5.951, 5.951, 5.951], "face": "(100)", "cells_in_the_ending": 1, "outer_planes_before_relaxing": "CsF, CsF at 3.0 Å", "on_the_relaxed_bare_face": "each element's outermost atom lies at a depth of 0.0 Å for Cs and 0.1 Å for F", "note": "The lattice lengths are the unstrained crystal's, and the bare levels the strained film's.", "hse06_gap_eV": 7.35, "r2scan_rvv10_gap_without_spin_orbit_coupling_eV": 6.09, "spin_orbit_coupling_included": true, "bare_ionisation_energy_eV": 6.74, "bare_electron_affinity_eV": -0.61}, "fit": "6 cells of CsF(100) on 5 of ZnS(110), with [01-3] along [1-11], in 102.0 Å² and 184 atoms; the film is strained by +0.9% and −4.9% in the plane and +1.2% along its normal", "values": {"valence_offset_eV": -1.62, "conduction_offset_eV": 2.32, "work_of_separation_J_per_m2": 0.33, "shortest_distance_across_A": 1.9, "interface_dipole_eV": -1.68, "alignment": "straddling (type I), with the lower conduction edge in ZnS and the higher valence edge in ZnS"}, "standard_errors": {}, "definitions": {"valence_offset_eV": "The film's valence edge less the substrate's.", "conduction_offset_eV": "The film's conduction edge less the substrate's.", "work_of_separation_J_per_m2": "The energy to part the interface into two relaxed slabs, with the film still strained.", "shortest_distance_across_A": "The shortest distance between an atom of the substrate and one of the film.", "interface_dipole_eV": "How far joining raises the film's levels against the substrate's, from where a common vacuum level puts them."}, "search": ["the learned potential PET-MAD, with D3's dispersion, relaxed 32 placings, and has a work of separation of 0.35 J/m² for this one", "ZnS ends, before relaxing and in one cell of its face, in ZnS, ZnS at 1.9 Å", "CsF ends, before relaxing and in one cell of its face, in CsF, CsF at 3.0 Å"], "other_endings": [], "bonding": "shortest distance across 1.90 Å (F–Zn, the film's atom first); contacts within 1.17 times their covalent radii and 0.7 Å of both atoms' shortest: F–Zn 1.0 per nm² at 1.90 Å, Cs–S 6.9 per nm² at 3.46–4.06 Å, Cs–Zn 3.9 per nm² at 3.94–4.20 Å", "structure": {"cell_A": [[-7.595, 5.37, 0.0], [-3.798, -10.741, 0.0], [0.0, 0.0, 51.84]], "symbols": "Zn S Zn S Zn S Zn S Zn S Zn S Zn S Zn S Zn S Zn S Zn S Zn S Zn S Zn S Zn S Zn S Zn S Zn S Zn S Zn S Zn S Zn S Zn S Zn S Zn S Zn S Zn S Zn S Zn S Zn S Zn S Zn S Zn S Zn S Zn S Zn S Zn S Zn S Zn S Zn S Zn S Zn S Zn S Zn S Zn S Zn S Zn S Zn S Zn S Zn S Cs F Cs F Cs F Cs F Cs F Cs F Cs F Cs F Cs F Cs F Cs F Cs F Cs F Cs F Cs F Cs F Cs F Cs F Cs F Cs F Cs F Cs F Cs F Cs F Cs F Cs F Cs F Cs F Cs F Cs F Cs F Cs F Cs F Cs F Cs F Cs F Cs F Cs F Cs F Cs F Cs F Cs F", "substrate_atoms": 100, "positions_from_the_learned_potential_A": [[-5.7, -2.3, 7.12], [-3.8, -1.25, 6.56], [-7.59, -5.37, 8.5], [-5.7, -4.03, 8.6], [-5.7, -2.67, 10.51], [-7.59, -1.32, 10.46], [-3.8, -0.0, 12.38], [-5.7, -4.03, 12.38], [-5.7, -2.69, 14.28], [-3.8, -1.34, 14.28], [-7.6, -5.37, 16.18], [-5.7, -4.03, 16.18], [-5.7, -2.69, 18.07], [-7.6, -1.34, 18.07], [-7.59, -5.35, 19.93], [-5.69, -4.0, 20.0], [-5.66, -2.64, 21.93], [-7.59, -1.34, 21.84], [-7.59, -5.0, 23.23], [-5.71, -3.96, 23.85], [-5.7, 3.07, 7.12], [-7.6, -6.62, 6.56], [-7.59, -0.0, 8.5], [-5.7, 1.34, 8.6], [-5.7, 2.7, 10.51], [-7.59, 4.05, 10.46], [-7.6, -5.37, 12.38], [-5.7, 1.34, 12.38], [-5.7, 2.69, 14.28], [-7.6, -6.71, 14.28], [-7.6, 0.0, 16.18], [-5.7, 1.34, 16.18], [-5.7, 2.69, 18.07], [-7.6, 4.03, 18.07], [-7.6, 0.02, 19.93], [-5.69, 1.35, 19.98], [-5.69, 2.64, 21.93], [-7.59, 4.02, 21.87], [-7.6, 0.4, 23.29], [-5.72, 1.45, 23.89], [-1.9, -2.3, 7.12], [-7.6, 4.12, 6.56], [-3.8, -5.37, 8.5], [-1.9, -4.03, 8.6], [-1.9, -2.67, 10.51], [-3.8, -1.32, 10.46], [-0.0, -0.0, 12.38], [-1.9, -4.03, 12.38], [-1.9, -2.69, 14.28], [-7.6, 4.03, 14.28], [-3.8, -5.37, 16.18], [-1.9, -4.03, 16.18], [-1.9, -2.69, 18.07], [-3.8, -1.34, 18.07], [-3.79, -5.35, 19.93], [-1.9, -3.99, 20.01], [-1.94, -2.66, 21.95], [-3.8, -1.28, 21.96], [-3.82, -5.0, 23.26], [-1.93, -3.97, 23.89], [-5.7, -7.67, 7.12], [-3.8, -6.62, 6.56], [-3.8, -0.0, 8.5], [-5.7, -9.4, 8.6], [-5.7, -8.05, 10.51], [-7.59, -6.69, 10.46], [-3.8, -5.37, 12.38], [-1.9, 1.34, 12.38], [-5.7, -8.06, 14.28], [-3.8, -6.71, 14.28], [-3.8, 0.0, 16.18], [-1.9, 1.34, 16.18], [-5.7, -8.06, 18.07], [-7.6, -6.71, 18.07], [-3.8, -0.02, 20.0], [-1.9, 1.34, 19.97], [-5.72, -8.1, 21.91], [-7.6, -6.73, 21.81], [-3.79, 0.12, 23.86], [-5.67, -9.29, 23.85], [-9.5, -2.3, 7.12], [-7.6, -1.25, 6.56], [-7.59, 5.37, 8.5], [-9.49, -4.03, 8.6], [-9.49, -2.67, 10.51], [-3.8, -6.69, 10.46], [-7.6, -0.0, 12.38], [-9.49, -4.03, 12.38], [-9.49, -2.69, 14.28], [-7.6, -1.34, 14.28], [0.0, 0.0, 16.18], [-9.49, -4.03, 16.18], [-9.49, -2.69, 18.07], [-3.8, -6.71, 18.07], [-0.01, -0.0, 19.95], [-9.5, -4.02, 19.99], [-9.48, -2.68, 21.91], [-3.81, -6.74, 21.82], [-3.79, -10.33, 23.29], [-9.47, -3.94, 23.87], [-0.64, -1.5, 45.28], [-3.5, -0.6, 45.15], [-3.48, -0.59, 42.23], [-0.65, -1.48, 42.31], [-0.64, -1.5, 39.21], [-3.49, -0.6, 39.21], [-3.49, -0.6, 36.2], [-0.64, -1.5, 36.2], [-0.64, -1.5, 33.19], [-3.49, -0.6, 33.19], [-3.49, -0.6, 30.22], [-0.78, -1.48, 29.96], [-8.09, 3.76, 26.61], [-3.71, -0.67, 25.61], [-2.54, -6.87, 45.28], [-5.4, -5.97, 45.15], [-5.38, -5.96, 42.23], [-2.55, -6.85, 42.31], [-2.54, -6.87, 39.21], [-5.39, -5.97, 39.21], [-5.39, -5.97, 36.2], [-2.54, -6.87, 36.2], [-2.54, -6.87, 33.19], [-5.39, -5.97, 33.19], [-5.36, -5.98, 30.14], [-2.57, -6.89, 30.09], [-2.52, -6.96, 26.86], [-5.33, -5.99, 27.22], [-4.44, -3.29, 45.28], [-7.29, -2.39, 45.15], [-7.28, -2.38, 42.23], [-4.44, -3.27, 42.31], [-4.44, -3.29, 39.21], [-7.29, -2.39, 39.21], [-7.29, -2.39, 36.2], [-4.44, -3.29, 36.2], [-4.44, -3.29, 33.19], [-7.29, -2.39, 33.19], [-7.32, -2.39, 30.18], [-4.44, -3.26, 30.14], [-4.37, -3.29, 27.04], [-7.24, -2.4, 27.32], [-6.34, 0.3, 45.28], [-1.6, -4.18, 45.15], [-1.59, -4.17, 42.23], [-6.34, 0.31, 42.31], [-6.34, 0.29, 39.21], [-1.59, -4.18, 39.21], [-1.59, -4.18, 36.2], [-6.34, 0.29, 36.2], [-6.34, 0.29, 33.19], [-1.59, -4.18, 33.19], [-1.58, -4.21, 30.16], [-6.26, 0.28, 30.17], [-6.36, 0.27, 27.15], [-1.54, -4.21, 27.33], [-6.34, -8.66, 45.28], [-5.4, 2.98, 45.15], [-5.38, 2.99, 42.23], [-6.34, -8.64, 42.31], [-6.34, -8.66, 39.21], [-5.39, 2.98, 39.21], [-5.39, 2.98, 36.2], [-6.34, -8.66, 36.2], [-6.34, -8.66, 33.19], [-5.39, 2.98, 33.19], [-5.48, 3.03, 30.19], [-6.41, -8.68, 30.16], [-6.33, -8.65, 27.17], [-5.38, 2.97, 27.35], [-8.24, -5.08, 45.28], [-3.5, -9.55, 45.15], [-3.48, -9.54, 42.23], [-8.24, -5.06, 42.31], [-8.24, -5.08, 39.21], [-3.49, -9.55, 39.21], [-3.49, -9.55, 36.2], [-8.24, -5.08, 36.2], [-8.24, -5.08, 33.19], [-3.49, -9.55, 33.19], [-3.49, -9.58, 30.12], [-8.22, -5.08, 30.16], [-8.19, -5.07, 27.13], [-3.55, -9.66, 27.28]], "relaxed_positions_A": [[-5.7, -2.3, 7.12], [-3.8, -1.25, 6.56], [-7.59, -5.37, 8.5], [-5.7, -4.03, 8.6], [-5.7, -2.67, 10.51], [-7.59, -1.32, 10.46], [-3.8, 0.0, 12.38], [-5.7, -4.03, 12.38], [-5.7, -2.69, 14.28], [-3.8, -1.34, 14.28], [-7.6, -5.37, 16.18], [-5.7, -4.03, 16.18], [-5.7, -2.69, 18.07], [-7.6, -1.34, 18.07], [-7.59, -5.35, 19.93], [-5.69, -4.0, 20.0], [-5.66, -2.64, 21.95], [-7.59, -1.33, 21.85], [-7.59, -5.01, 23.26], [-5.71, -3.95, 23.86], [-5.7, 3.07, 7.12], [-7.6, -6.62, 6.56], [-7.59, -0.0, 8.5], [-5.7, 1.34, 8.6], [-5.7, 2.7, 10.51], [-7.59, 4.05, 10.46], [-7.6, -5.37, 12.38], [-5.7, 1.34, 12.38], [-5.7, 2.69, 14.28], [-7.6, -6.71, 14.28], [-7.6, 0.0, 16.18], [-5.7, 1.34, 16.18], [-5.7, 2.69, 18.07], [-7.6, 4.03, 18.07], [-7.6, 0.02, 19.94], [-5.69, 1.35, 19.98], [-5.69, 2.64, 21.95], [-7.59, 4.02, 21.87], [-7.6, 0.4, 23.32], [-5.71, 1.46, 23.89], [-1.9, -2.3, 7.12], [-7.6, 4.12, 6.56], [-3.8, -5.37, 8.5], [-1.9, -4.03, 8.6], [-1.9, -2.67, 10.51], [-3.8, -1.32, 10.46], [0.0, 0.0, 12.38], [-1.9, -4.03, 12.38], [-1.9, -2.69, 14.28], [-7.6, 4.03, 14.28], [-3.8, -5.37, 16.18], [-1.9, -4.03, 16.18], [-1.9, -2.69, 18.07], [-3.8, -1.34, 18.07], [-3.79, -5.34, 19.94], [-1.9, -3.99, 20.0], [-1.94, -2.66, 21.97], [-3.8, -1.28, 21.95], [-3.82, -5.01, 23.29], [-1.93, -3.96, 23.9], [-5.7, -7.67, 7.12], [-3.8, -6.62, 6.56], [-3.8, -0.0, 8.5], [-5.7, -9.4, 8.6], [-5.7, -8.05, 10.51], [-7.59, -6.69, 10.46], [-3.8, -5.37, 12.38], [-1.9, 1.34, 12.38], [-5.7, -8.06, 14.28], [-3.8, -6.71, 14.28], [-3.8, 0.0, 16.18], [-1.9, 1.34, 16.18], [-5.7, -8.06, 18.07], [-7.6, -6.71, 18.07], [-3.8, -0.01, 20.01], [-1.9, 1.34, 19.97], [-5.72, -8.1, 21.92], [-7.6, -6.73, 21.81], [-3.79, 0.12, 23.87], [-5.67, -9.29, 23.85], [-9.5, -2.3, 7.12], [-7.6, -1.25, 6.56], [-7.59, 5.37, 8.5], [-9.49, -4.03, 8.6], [-9.49, -2.67, 10.51], [-3.8, -6.69, 10.46], [-7.6, 0.0, 12.38], [-9.49, -4.03, 12.38], [-9.49, -2.69, 14.28], [-7.6, -1.34, 14.28], [0.0, 0.0, 16.18], [-9.49, -4.03, 16.18], [-9.49, -2.69, 18.07], [-3.8, -6.71, 18.07], [-0.01, -0.0, 19.96], [-9.5, -4.01, 19.99], [-9.49, -2.67, 21.92], [-3.81, -6.73, 21.82], [-3.79, -10.34, 23.31], [-9.47, -3.93, 23.87], [-0.65, -1.5, 45.25], [-3.5, -0.61, 45.12], [-3.49, -0.6, 42.2], [-0.65, -1.49, 42.28], [-0.65, -1.5, 39.18], [-3.5, -0.61, 39.18], [-3.5, -0.61, 36.17], [-0.65, -1.5, 36.17], [-0.65, -1.5, 33.16], [-3.5, -0.61, 33.16], [-3.48, -0.61, 30.25], [-0.75, -1.49, 29.91], [-8.1, 3.76, 26.72], [-3.7, -0.69, 25.59], [-2.55, -6.87, 45.25], [-5.4, -5.98, 45.12], [-5.39, -5.97, 42.2], [-2.55, -6.86, 42.28], [-2.55, -6.87, 39.18], [-5.4, -5.98, 39.18], [-5.4, -5.98, 36.17], [-2.55, -6.87, 36.17], [-2.55, -6.87, 33.16], [-5.4, -5.98, 33.16], [-5.37, -5.97, 30.14], [-2.56, -6.89, 30.04], [-2.53, -6.96, 26.94], [-5.34, -6.0, 27.21], [-4.45, -3.29, 45.25], [-7.3, -2.4, 45.12], [-7.29, -2.39, 42.2], [-4.45, -3.28, 42.28], [-4.45, -3.29, 39.18], [-7.29, -2.4, 39.18], [-7.29, -2.4, 36.17], [-4.45, -3.29, 36.17], [-4.45, -3.29, 33.16], [-7.29, -2.4, 33.16], [-7.32, -2.4, 30.19], [-4.43, -3.26, 30.09], [-4.37, -3.3, 27.08], [-7.24, -2.41, 27.32], [-6.35, 0.29, 45.25], [-1.6, -4.19, 45.12], [-1.59, -4.18, 42.2], [-6.35, 0.3, 42.28], [-6.34, 0.29, 39.18], [-1.6, -4.19, 39.18], [-1.6, -4.19, 36.17], [-6.34, 0.29, 36.17], [-6.34, 0.29, 33.16], [-1.6, -4.19, 33.16], [-1.58, -4.21, 30.17], [-6.26, 0.27, 30.13], [-6.38, 0.26, 27.17], [-1.54, -4.22, 27.33], [-6.35, -8.66, 45.25], [-5.4, 2.97, 45.12], [-5.39, 2.98, 42.2], [-6.35, -8.65, 42.28], [-6.34, -8.66, 39.18], [-5.4, 2.97, 39.18], [-5.4, 2.97, 36.17], [-6.34, -8.66, 36.17], [-6.34, -8.66, 33.16], [-5.4, 2.97, 33.16], [-5.48, 3.02, 30.19], [-6.39, -8.67, 30.14], [-6.35, -8.65, 27.19], [-5.37, 2.95, 27.34], [-8.24, -5.08, 45.25], [-3.5, -9.56, 45.12], [-3.49, -9.55, 42.2], [-8.25, -5.07, 42.28], [-8.24, -5.08, 39.18], [-3.5, -9.56, 39.18], [-3.5, -9.56, 36.17], [-8.24, -5.08, 36.17], [-8.24, -5.08, 33.16], [-3.5, -9.56, 33.16], [-3.49, -9.58, 30.13], [-8.22, -5.09, 30.13], [-8.2, -5.08, 27.15], [-3.55, -9.66, 27.27]], "largest_force_eV_per_A": 0.053}, "notes_on_the_results": {"warnings": ["The joined cell has rearranged, moving an atom of F in CsF by 1.6 Å, and another search could end elsewhere."]}, "run_times": ["structure search with the learned potential PET-MAD and D3 (184 atoms): 474 s on 16 vCPUs (AMD EPYC).", "r²SCAN+rVV10 potentials and edges of a bulk crystal in our DFT code, 2 runs (2 atoms): 4 to 6 s each on 16 vCPUs (AMD EPYC).", "HSE06 band edges of a bulk crystal in our DFT code, 2 runs (2 atoms): 6 to 9 s each on 16 vCPUs (AMD EPYC, Intel Xeon).", "r²SCAN+rVV10 relaxation of a slab in our DFT code, 3 runs (84 to 184 atoms): 32 to 214 s each on 16 vCPUs (AMD EPYC).", "r²SCAN+rVV10 single point of a slab in our DFT code, 3 runs (84 to 184 atoms): 69 to 268 s each on 16 vCPUs (AMD EPYC)."]}